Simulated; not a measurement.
{"reaction": "CuCl + HBr → CuBr + HCl", "what": "Protolysis in the gas: the Br of HBr takes the place of Cl on Cu, and that leaves with its H.", "about": "One reaction of two uncharged molecules in the gas. The first is a precursor for atomic layer or chemical vapour deposition, a fragment of one or the product of its earlier exchanges, and the other a co-reactant, etchant, by-product or radical that it may meet. Such reactions run where doses overlap, and are only analogues of those on a surface. The reaction was listed by rule, so the same pair may react faster in another way, and its molecules may never have been made. Each is taken as a monomer, though some, such as BH3 and many of Al's, dimerise. Formulas show which atoms are joined, and no multiple bonds.", "method": {"program": "PySCF 2.15.1, in Gaussian basis sets with density fitting. Elements beyond Kr have scalar-relativistic core potentials, and lighter ones no relativity.", "search": "The learned potential OrbMol-v2 searched each molecule's shapes, conformers and spins. It sought the path from random guesses with the bonds half made, and by drawing the free molecules together, and followed each saddle down on both sides. Isomers of one complex are taken to interconvert freely.", "structures": "The lowest few forms of each molecule and the lowest path's saddles were relaxed in ωB97X-D3(BJ), in def2-TZVP with def2-SVP on C and H. So were that path's intermediates, and the reactants' complex and the deepest one where the potential binds them by over 34 kJ/mol, in one whole spin. That functional also gave the harmonic vibrations (by finite differences), the dipoles, the Mayer bond orders and the Hirshfeld charges, whose free atoms are spherical, spin-restricted Hartree–Fock ones.", "energies": "Single points on those structures in def2-TZVPD, with no counterpoise correction. ωB97M-V is the main method, and each molecule has the spin that is lowest in it. Open shells are unrestricted, and so is a singlet saddle, pair's complex or molecule with a partly filled d shell, where ωB97X-D3(BJ) finds that lower. Those states were tested for stability only in that functional, from which the others start. The d⁰ molecules of Cr, Ru and Os were tested too, unless a doubt says otherwise, but are taken as open shells only where all four functionals prefer that by 8 kJ/mol or more, since exact exchange favours it. Other singlet molecules are restricted and untested. r²SCAN has no exact exchange, and usually puts barriers too low. Spin–orbit coupling is left out, but for the levels of free O, OH and halogen atoms, which are from separate first-order PBE0 runs in our DFT code.", "CCSD(T)": "On restricted Hartree–Fock orbitals with a frozen core, in def2-TZVPP, plus MP2's change on going to def2-QZVPP. It isn't extrapolated to a complete basis. Transition metals' outer s and p shells, and the d shells of Ga to Br and In to I, are correlated in these valence bases with no counterpoise correction, which overbinds their saddles and complexes (by up to 26 kJ/mol, or 39%, in a few tests in MP2).", "thermal_terms": "Ideal gases at 1 bar, of rigid rotors with unscaled harmonic vibrations, each in one conformer. The entropy of modes under about 100 cm⁻¹ is damped by Grimme's formula. All the methods share these terms.", "rates": "Transition-state theory from the free reactants over each saddle, with Eckart's tunnelling. That is in series with their meeting, as hard spheres 5 Å across, and with the products' parting, by detailed balance with such a meeting (or for a single product, with its falling apart at kT/h). They're forward rates, in the limit of high pressure, with any complex in a steady state. An error of 10 kJ/mol changes one eightfold at 300 °C. The shared entropies' error can be tenfold too, and isn't in the spread."}, "known_errors": ["Against measurements on small molecules, ωB97M-V missed three of our five marks. Its reaction enthalpies are off by 7 kJ/mol on average (8%) in 27 cases with no transition metal, which passed, and by 20 (24%) in 14 with one, which missed. Its 16 rates of abstraction are off threefold on average, which passed. Its 12 other rates are off twentyfold, and their changes between like cases by 106%, which missed. The worst are its only two of transition metals: Ti(NMe2)4 with NH3 is ten million times too slow, for no known reason, and Fe(CO)4 with H2, which changes spin, 20,000 times too fast. Its 20 activation energies are off by 7 kJ/mol (42%), which missed. In that order CCSD(T), which lacks that Ti case, is off by 6%, 16%, elevenfold, eightfold and 21%. Four more cases have no calculated rate. Nearly all the rates are of silanes and germanes, and none is of Mo, W, Ru, Rh or Ir, nor of an exchange between centres, a silylation, an addition to an oxo or a transfer of O.", "In 47 random cases with a rate, most of them small, a separate search from other random starts gave one over ten times higher in 1 (2%), by 300,000 times, and over ten times lower in 2.", "DFT refines only the potential's lowest saddle for a stage, unless that fails. "], "molecules": {"CuCl": {"spin": "singlet", "reacting_bonds": ["Cu–Cl 2.08 Å, order 0.94"], "charges_e": ["Cu +0.42"], "dipole_D": 5.57, "symmetry_number": 1}, "HBr": {"spin": "singlet", "reacting_bonds": ["H–Br 1.42 Å, order 0.99"], "dipole_D": 0.95, "symmetry_number": 1}, "CuBr": {"spin": "singlet", "reacting_bonds": ["Cu–Br 2.21 Å, order 0.95"], "charges_e": ["Cu +0.40"], "dipole_D": 5.46, "symmetry_number": 1}, "HCl": {"spin": "singlet", "reacting_bonds": ["H–Cl 1.28 Å, order 0.99"], "dipole_D": 1.26, "symmetry_number": 1}}, "reaction_enthalpy_at_298_K_kJ_mol": {"ωB97M-V": -23.8, "PW6B95-D3(BJ)": -25.4, "PBE0-D3(BJ)": -25.5, "r²SCAN-D4": -22.6, "CCSD(T)": -23.3, "range": "2.9 kJ/mol, 12% of their mean size", "signs": "agree"}, "of_which_zero_point_kJ_mol": 1.2, "reaction_entropy_at_298_K_J_mol_K": -0.7, "ωB97M-V_reaction_free_energy_at_1_bar_kJ_mol": {"100 °C": -23.6, "200 °C": -23.5, "300 °C": -23.5, "400 °C": -23.4}, "paths": [{"whole_spin": "singlet", "tries": 192, "path": "The lowest that one search found. A lower one may exist.", "another_search": "Those tries were in two searches, and the other's path is 0.1 powers of ten slower at 300 °C in ωB97M-V.", "stages": [{"no_barrier": "On the potential the free reactants can fall together into the products' complex with no barrier. ωB97X-D3(BJ) single points at 20 places on that approach, from +0 to -119 kJ/mol over those molecules in their lowest spins, show none over 4 kJ/mol, though one between two of them wouldn't show, and that functional and basis tend to bind more than ωB97M-V does."}], "lowest_complexes_found": [{"what": "the products' complex", "enthalpy_over_the_free_reactants_at_298_K_kJ_mol": {"ωB97M-V": -96.6, "PW6B95-D3(BJ)": -97.2, "PBE0-D3(BJ)": -102.6, "r²SCAN-D4": -116.8, "range": "20.2 kJ/mol, 20% of their mean size", "signs": "agree"}, "entropy_at_298_K_J_mol_K": -114.5, "parting": ["Cu–Cl 2.24 Å, order 0.47", "H–Br 4.80 Å, order 0.00"], "forming": ["Cu–Br 2.21 Å, order 0.93", "H–Cl 1.29 Å, order 0.95"], "charge_on_the_first_reactants_atoms_e": 0.27}, {"what": "the reactants' complex", "enthalpy_over_the_free_reactants_at_298_K_kJ_mol": {"ωB97M-V": -81.1, "PW6B95-D3(BJ)": -81.9, "PBE0-D3(BJ)": -87.1, "r²SCAN-D4": -103.2, "range": "22.1 kJ/mol, 25% of their mean size", "signs": "agree"}, "entropy_at_298_K_J_mol_K": -114.3, "parting": ["Cu–Cl 2.09 Å, order 0.97", "H–Br 1.43 Å, order 0.95"], "forming": ["Cu–Br 2.34 Å, order 0.52", "H–Cl 4.80 Å, order 0.00"], "charge_on_the_first_reactants_atoms_e": -0.22}]}], "rates": {"no_saddle": "The methods enter only by the reaction's free energy, so their agreement says nothing of the rate's error.", "°C": [100, 200, 300, 400], "log10_rate_constant_cm3_per_molecule_and_s": {"hard spheres": [-9.5, -9.4, -9.4, -9.4]}, "ωB97M-V_log10_chance_per_collision": [0.0, 0.0, 0.0, 0.0], "ωB97M-V_limited_at_300_°C_by": "the reactants' meeting, so this is only a ceiling, and the need to line up can make the real rate far lower"}, "run_times": ["search over shapes, conformers and spins, with the learned potential OrbMol-v2, 4 runs (2 atoms): 8 to 14 s each on 4 vCPUs (AMD EPYC).", "ωB97X-D3(BJ) relaxations and vibrations, and single points in four functionals, in PySCF, 2 runs (2 atoms): 22 to 29 s each on 16 vCPUs (AMD EPYC, Intel Xeon).", "ωB97X-D3(BJ) relaxations and vibrations, and single points in four functionals, in PySCF, 2 runs (2 atoms): 8 to 10 s each on 4 vCPUs (AMD EPYC).", "search for a reaction's path, with the learned potential OrbMol-v2, 2 runs (4 atoms): 98 to 159 s each on 16 vCPUs (AMD EPYC).", "ωB97X-D3(BJ) saddle search and vibrations, and single points in four functionals, in PySCF (4 atoms): 425 s on 4 vCPUs (Intel Xeon).", "ωB97X-D3(BJ) relaxation of a complex, its vibrations, and single points in four functionals, in PySCF, 4 runs (4 atoms): 129 to 137 s each on 4 vCPUs (AMD EPYC, Intel Xeon).", "CCSD(T) in a triple-zeta basis, and MP2 in that and a quadruple-zeta one, in PySCF (4 atoms): 159 s on 8 vCPUs (AMD EPYC).", "ωB97X-D3(BJ) single points along a path, in PySCF (4 atoms): 171 s on 4 vCPUs (AMD EPYC).", "CCSD(T) in a triple-zeta basis, and MP2 in that and a quadruple-zeta one, in PySCF, 4 runs (2 atoms): 4 to 59 s each on 4 vCPUs (AMD EPYC)."]}